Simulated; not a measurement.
{"formula": "Sr2InS4", "space_group": "P-1", "property": "orbital make-up of the electronic states", "method": {"name": "r²SCAN+rVV10, with Löwdin's projections of the states", "program": "our DFT code", "known_error": "In our tests on 61 crystals, our DFT code and VASP agreed within 0.05 eV on a centre and 1 point on a share nine times in ten, but another choice of orbitals often changes a share by 10 to 60% of itself, and typically moves a centre by 0.1 eV, or by 0.3 for an early metal's d and 0.7 for a metal's p."}, "notes": ["Our DFT code projects the states on free atoms' orbitals, made orthogonal by Löwdin's method, and our own script averages over energy, so counts and shares are approximate.", "A shell's centre is the mean energy of the middle 80% of its filled states, over all its element's atoms, and its marks are the means around their 10% and 90% points. Its count includes its share of the bonds, so a formally empty shell has one too.", "Energies are from the valence-band top, and states are counted down to −17 eV. A shell may have gaps between its marks, so its centre is a mean and needn't be a level. Weight in a distant band can pull a mark far out, and the centre too.", "The shares of the highest filled and the lowest empty state are means over any states that are degenerate with them. Those within 0.3 eV can differ, since a flatter band nearby can outweigh that state.", "The rest of the states lies in shells that aren't named, such as most elements' outer s, or in no orbital, as between the atoms. Most metals' empty p shells aren't projected on, so their neighbours' counts and shares take in part of that weight.", "The empty d shell of Sr is projected on for the shares, and not for the counts.", "The d shell of Sr is wide enough to take in part of the neighbours' states, so its weight in the filled states can be too high.", "These states are calculated without spin–orbit coupling, which would split In 5p.", "The remaining notes are on the crystal's structure and ground state.", "The gap in r²SCAN+rVV10 is typically 20 to 30% too narrow, by our tests."], "values": {"filled_shells": {"In 5s": {"electrons_per_atom": 0.9, "centre_eV": -6.66, "lower_mark_eV": -12.7, "upper_mark_eV": -4.0}, "In 5p": {"electrons_per_atom": 1.6, "centre_eV": null, "lower_mark_eV": null, "upper_mark_eV": -2.0}, "S 3p": {"electrons_per_atom": 5.0, "centre_eV": -2.14, "lower_mark_eV": -4.4, "upper_mark_eV": -0.7}}, "shares_within_0.3_eV_of_the_valence_band_top_percent": {"S 3p": 88, "Sr 4d": 9, "the rest": 2}, "shares_within_0.3_eV_of_the_conduction_band_bottom_percent": {"S 3p": 62, "Sr 4d": 18, "In 5s": 1, "In 5p": 1, "the rest": 20}, "shares_of_the_highest_filled_state_percent": {"S 3p": 91, "Sr 4d": 6, "the rest": 2}, "shares_of_the_lowest_empty_state_percent": {"S 3p": 60, "Sr 4d": 18, "In 5s": 1, "the rest": 21}}, "structure": {"cell": {"a": 5.931, "b": 9.627, "c": 12.703, "alpha": 104.1, "beta": 90.37, "gamma": 90.69}, "sites": [["Sr", "2i", 0.2405, 0.0827, 0.3755], ["Sr", "2i", 0.2527, 0.6223, 0.4789], ["Sr", "2i", 0.2561, 0.4252, 0.108], ["Sr", "2i", 0.2593, 0.884, 0.8438], ["In", "2i", 0.1689, 0.8043, 0.1067], ["In", "2i", 0.3148, 0.2115, 0.6975], ["S", "2i", 0.072, 0.3571, 0.3105], ["S", "2i", 0.2423, 0.3339, 0.5587], ["S", "2i", 0.2441, 0.0532, 0.1157], ["S", "2i", 0.2458, 0.6199, 0.9445], ["S", "2i", 0.2532, 0.2109, 0.8871], ["S", "2i", 0.2595, 0.9508, 0.6078], ["S", "2i", 0.2593, 0.7444, 0.2806], ["S", "2i", 0.4279, 0.3566, 0.3103]], "relaxed_in": "r²SCAN+rVV10", "starting_structure": "a guess, made by putting other elements into another crystal's structure, and relaxing or resizing it with learned potentials"}, "ground_state": {"method": "r²SCAN+rVV10", "program": "our DFT code", "energy_above_hull_meV_per_atom": 34, "magnetic_order": "none"}, "notes_on_the_results": {"notes": ["Part of In 5p lies far down, among the s bands, which pull its lower mark down to −12.5 eV, and can pull its centre too, which comes out at −5.95 eV, so neither is given as a value."]}, "run_times": {"this_property": ["Our DFT code, r²SCAN+rVV10 single point with density of states, 2 runs (28 atoms, 45 k-points, 300-point k-mesh for the density of states): 2.3 to 2.4 min each on 16 vCPUs (AMD EPYC).", "Of these, the runs added for the analysis of the shells (methods run: r²SCAN+rVV10) used 38 vCPU-minutes.", "Of these, the runs added for the analysis of the band edges (methods run: r²SCAN+rVV10) used 36 vCPU-minutes.", "A calculation may also rest on runs that weren't added for it."]}}